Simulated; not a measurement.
{"property": "nucleation of a metal on a surface: a small cluster, flat against heaped", "metal": "Re", "atoms": 4, "substrate": "monolayer h-BN", "series": ["Re clusters on monolayer h-BN, by the number of atoms", "Clusters of 4 atoms on monolayer h-BN, by the metal", "Clusters of 4 Re atoms, by the substrate"], "slab": "It's one free-standing layer. Its cell has 50 atoms.", "method": "Plane-wave PAW DFT, with a dipole correction, a 2×2 k-mesh and 0.03 eV of Gaussian smearing, from which the energies are extrapolated to none. r²SCAN+rVV10 (cutoff 510 eV) chose the structures. PBEsol (510 eV) and rev-vdW-DF2 (510 eV) relaxed those again wherever they give a value, with no wider search. Each of these has its own lattice constant. HSE06+D3(BJ) (510 eV) gives single points on r²SCAN+rVV10's structures. In the DFT code each final energy had a search for lower electronic states with collinear spins, which doesn't try every magnetic order. There is no spin–orbit, zero-point or thermal term, and no vibrations were calculated. The free atom is in each method's lowest state, which needn't be the real atom's.", "search": "The learned potentials PET-MAD-S v1.6.0 and PET-OMat-S v1.0.0 (with D3) and a third one relaxed 450 random, grown and altered starts, and any that split or came within 4.3 Å of its periodic image was dropped. r²SCAN+rVV10 at 450 eV on a 1×1 k-mesh shifted off Γ began to relax 17 of their low structures, and went on with 7, of which 3 had the full settings. A potential also chose some of the relaxations' steps, but every structure here ends on DFT's own forces (at most 0.06 eV/Å, or 0.08 in the other relaxed methods).", "definitions": "A cluster is heaped if an atom sits on top of others, or stands over 1.2 Å above one and clearly further from the slab, so an upright one counts. Any other is called flat, and can be tilted, puckered or even three-dimensional. Either may be a saddle. One under which a bond of the slab has parted counts apart, as reacted. Reactions, alloying and defects weren't searched for. But for their difference, the energies are of the lower of flat and heaped, and a positive binding is a gain.", "known_errors": "This method missed our own marks against measurements. In r²SCAN+rVV10, dimers' binding on metals had a median error of 47% (0.09 eV; always guessing the measured median gives 34%), too strong in 6 of 14, with the right sign in 10 of 11 changes over 0.1 eV. Lone atoms' binding, nearly all on metals, had a median error of 26% (0.53 eV; always guessing the measured median gives 15%), too strong in 21 of 26, with the right sign in 48 of 62 changes over 0.1 eV. Whether the flat cluster of six is the lower gave the observed wetting in 50 of 59 pairs, and wrongly said 'wets' in 9 and 'does not wet' in 0, while guessing that metals alone are wetted gets 50. No nitride, silica or passivated face was among these. A search of twice the effort from another seed, on 25 random pairs of this sort, ended over 0.1 eV lower for 8 of 129 structures and as much higher for 1 (by at most 1.2 eV, or 11% of that one's binding against free atoms). It found 6 forms that the first hadn't, and missed 3. With a denser mesh (and a metal one layer thicker) or a wider sheet, the binding per atom of 12 clusters of four against free atoms moved by at most 0.09 eV (2%). Heaped less flat moved by at most 0.11 eV (10% of its mean size), but for one case whose new search missed the lowest heap, by 2.0 eV.", "doubts": ["Some of these results are doubtful; see the notes after them."], "note": "Its flat form's atoms differ in height by 1.0 Å, so that form isn't a level layer.", "energies_eV": {"heaped less flat, for the whole cluster (positive if flat is lower)": {"r²SCAN+rVV10": 0.19, "PBEsol": 0.01, "rev-vdW-DF2": 0.08, "HSE06+D3(BJ)": 0.28}, "binding per atom, against lone adatoms": {"r²SCAN+rVV10": 3.15, "PBEsol": 4.08, "rev-vdW-DF2": 3.55, "HSE06+D3(BJ)": 2.47}, "binding of the last atom, against a lone adatom": {"r²SCAN+rVV10": 5.08, "PBEsol": 5.83, "rev-vdW-DF2": 5.34}, "energy per atom over the bulk metal": {"r²SCAN+rVV10": 4.59, "PBEsol": 4.61, "rev-vdW-DF2": 4.34}, "binding per atom, against free atoms": {"r²SCAN+rVV10": 3.37, "PBEsol": 4.18, "rev-vdW-DF2": 3.74, "HSE06+D3(BJ)": 2.82}, "binding against two clusters, of 2 and 2 atoms": {"r²SCAN+rVV10": 5.25, "PBEsol": 5.15, "rev-vdW-DF2": 5.18, "HSE06+D3(BJ)": 4.64}}, "agreement_on_the_sign": {"heaped less flat, for the whole cluster (positive if flat is lower)": "too close to tell, as a value is within 0.05 eV of zero", "binding per atom, against lone adatoms": "all 4 methods agree"}, "structures_in_r²SCAN+rVV10": {"surface_cell_ang": [[12.5, 0.0], [6.25, 10.82]], "flat": {"shape": "three-dimensional", "raised_atoms": 0, "distances_between_neighbours_ang": [2.25, 2.25, 2.27, 2.27, 2.82, 2.96], "each_atom's_nearest_in_the_slab_ang": ["N 3.63", "N 3.63", "N 2.42, B 2.45", "N 2.43"], "heights_over_the_clean_slab's_highest_atom_but_H_ang": [3.46, 3.45, 2.46, 2.51], "largest_move_of_a_slab_atom_but_H_ang": 0.21, "bader_charge_e": 0.18, "atoms'_Hirshfeld_moments_muB": [0.9, 0.9, -0.9, -0.9], "moment_of_the_cell_muB": 0.0, "highest_filled_and_lowest_empty_level_on_the_mesh_from_the_vacuum_eV": [-4.36, -3.41], "binding_within_the_cluster_lifted_off_and_frozen_eV": 12.1, "binding_of_that_frozen_cluster_to_the_slab_eV": 1.39, "distance_to_its_periodic_image_ang": 9.5, "atoms_from_its_middle_ang": ["Re -1.48 0.00 0.49", "Re 1.48 0.00 0.48", "Re 0.00 -1.41 -0.51", "Re 0.00 1.41 -0.46"], "nearest_slab_atoms_ang": ["N 0.00 -2.28 -2.77", "N 0.00 2.04 -2.80", "B 0.00 -0.79 -2.88", "B 1.27 1.32 -2.99", "B -1.27 1.32 -2.99", "B 1.26 -3.00 -2.88", "B -1.27 -3.00 -2.88", "B 0.00 3.51 -2.85", "N 1.26 -0.11 -3.14", "N -1.26 -0.11 -3.14"]}, "heaped": {"shape": "three-dimensional", "raised_atoms": 3, "distances_between_neighbours_ang": [2.22, 2.23, 2.28, 2.32, 2.76, 2.87], "each_atom's_nearest_in_the_slab_ang": ["N 4.73", "N 3.98", "B 3.57", "N 2.30, B 2.45, B 2.49, N 2.52"], "heights_over_the_clean_slab's_highest_atom_but_H_ang": [4.67, 3.87, 3.59, 2.05], "largest_move_of_a_slab_atom_but_H_ang": 0.18, "bader_charge_e": 0.11, "atoms'_Hirshfeld_moments_muB": [-0.1, 0.9, 1.1, 0.0], "moment_of_the_cell_muB": 2.0, "highest_filled_and_lowest_empty_level_on_the_mesh_from_the_vacuum_eV": [-3.8, -2.89], "binding_within_the_cluster_lifted_off_and_frozen_eV": 11.92, "binding_of_that_frozen_cluster_to_the_slab_eV": 1.36, "distance_to_its_periodic_image_ang": 10.1, "atoms_from_its_middle_ang": ["Re -0.59 0.71 1.12", "Re 1.46 0.31 0.33", "Re -0.97 -1.19 0.04", "Re 0.10 0.17 -1.49"], "nearest_slab_atoms_ang": ["N 0.92 -0.52 -3.53", "B 0.95 0.92 -3.66", "B -0.35 -1.28 -3.47", "N -0.32 1.62 -3.51", "B -1.60 0.90 -3.57", "N -1.58 -0.53 -3.64", "B 2.18 -1.26 -3.48", "N 2.18 1.64 -3.72"]}}, "states_in_HSE06+D3(BJ)": {"flat": {"moment_of_the_cell_muB": 0.0, "highest_filled_and_lowest_empty_level_on_the_mesh_from_the_vacuum_eV": [-4.45, -2.96]}, "heaped": {"moment_of_the_cell_muB": 2.0, "highest_filled_and_lowest_empty_level_on_the_mesh_from_the_vacuum_eV": [-4.08, -2.63]}, "clean slab": {"band_edges_from_the_vacuum_on_a_3x3_mesh_through_Gamma_eV": [-6.57, -0.9]}, "D3's_part_of_heaped_less_flat_which_can_jump_with_coordination_eV": 0.43}, "lone_adatom": {"binding_against_the_free_atom_eV": {"r²SCAN+rVV10": 0.22, "PBEsol": 0.1, "rev-vdW-DF2": 0.19, "HSE06+D3(BJ)": 0.35}, "in_r²SCAN+rVV10": {"each_atom's_nearest_in_the_slab_ang": ["B 3.53"], "heights_over_the_clean_slab's_highest_atom_but_H_ang": [3.24], "largest_move_of_a_slab_atom_but_H_ang": 0.03, "bader_charge_e": 0.03, "atoms'_Hirshfeld_moments_muB": [4.9], "moment_of_the_cell_muB": 5.0, "highest_filled_and_lowest_empty_level_on_the_mesh_from_the_vacuum_eV": [-4.74, -2.85]}}, "free_atom's_unpaired_electrons": {"r²SCAN+rVV10": 5.0, "PBEsol": 5.0, "rev-vdW-DF2": 5.0, "HSE06+D3(BJ)": 5.0}, "bulk_metal_cohesive_energy_eV": {"r²SCAN+rVV10": 7.96, "PBEsol": 8.79, "rev-vdW-DF2": 8.08}, "clean_slab_in_r²SCAN+rVV10": {"band_edges_from_the_vacuum_on_a_3x3_mesh_through_Gamma_eV": [-6.04, -0.84]}, "other_runs": "Those of the lone adatom, the clean slab and the other references are in this pair's record of two atoms, and each smaller cluster's in its own.", "notes_on_the_results": {"doubts": ["The program questioned the state or energy of the heaped cluster in HSE06+D3(BJ) (dispersion_reference_change)."]}, "run_times": ["relaxations with a learned potential, and not DFT, 5 runs (54 atoms): 1 to 31 s each on one shared H100.", "search for a cluster's structures on the learned potential PET-MAD-S v1.6.0 (54 atoms): 401 s on 8 vCPUs (AMD EPYC).", "search for a cluster's structures on the learned potential PET-OMat-S v1.0.0 (54 atoms): 356 s on 8 vCPUs (AMD EPYC).", "r²SCAN+rVV10 points of a first look at a cluster, in the DFT code, 7 runs (54 atoms): 89 to 310 s each on 8 vCPUs (AMD EPYC, Intel Xeon).", "r²SCAN+rVV10 points of a first look at a cluster (first steps chosen on PET-OMat-S v1.0.0, corrected to them), in the DFT code, 5 runs (54 atoms): 125 to 264 s each on 8 vCPUs (AMD EPYC, Intel Xeon).", "r²SCAN+rVV10 points of a first look at a cluster (first steps chosen on PET-MAD-S v1.6.0, corrected to them), in the DFT code, 5 runs (54 atoms): 245 to 1,113 s each on 8 vCPUs (AMD EPYC, Intel Xeon).", "r²SCAN+rVV10 points that relax a cluster, in the DFT code, 4 runs (54 atoms): 44 to 192 s each on 8 vCPUs (AMD EPYC).", "r²SCAN+rVV10 points that relax a cluster (first steps chosen on PET-OMat-S v1.0.0, corrected to them), in the DFT code, 2 runs (54 atoms): 137 to 169 s each on 8 vCPUs (AMD EPYC, Intel Xeon).", "r²SCAN+rVV10 points that relax a cluster (first steps chosen on PET-MAD-S v1.6.0, corrected to them), in the DFT code (54 atoms): 39 s on 8 vCPUs (AMD EPYC).", "r²SCAN+rVV10 points that relax a cluster, with the search for lower states, in the DFT code, 3 runs (54 atoms): 160 to 255 s each on 16 vCPUs (AMD EPYC).", "PBEsol points that relax a cluster, with the search for lower states, in the DFT code, 2 runs (54 atoms): 164 to 196 s each on 16 vCPUs (AMD EPYC).", "rev-vdW-DF2 points that relax a cluster, with the search for lower states, in the DFT code, 2 runs (54 atoms): 81 to 122 s each on 16 vCPUs (AMD EPYC).", "HSE06+D3(BJ) single point of a cluster on its slab, with the search for lower states, in the DFT code, 2 runs (54 atoms): 1,039 to 1,442 s each on 32 vCPUs (AMD EPYC 9755).", "r²SCAN+rVV10 single points of a cluster lifted off its slab, with the search for lower states, in the DFT code, 2 runs (4 atoms): 164 to 654 s each on 8 vCPUs (AMD EPYC 9755, Intel Xeon)."]}